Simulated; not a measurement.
{"property": "local vibrational modes of a defect", "host": "silicon", "formula": "Si", "defect": "an interstitial Be", "symbol": "Be_i", "charge": "+2", "space_group_of_the_host": "Fd-3m", "series": ["Local modes of an interstitial atom in silicon", "Local modes of Be_i in silicon, by charge", "Local modes of Be_i(+2) across hosts"], "method": "Every value is calculated by DFT, and not measured, in the plane-wave PAW program VASP 6.6.1, and is in the meta-GGA r²SCAN unless it's under another method's name. The cell has 216 sites, on the lattice of r²SCAN in our DFT code, with one mean-value k-point, a cutoff of 500 eV and the PAW files Be and Si. Its charge has a uniform background, and its forces no correction for that. Each run began with a rough one in PBEsol, from neutral atoms, whose mismatch in charge can set off a BRMIX warning there. The form and spin that it starts from were the lowest at this charge in HSE06, in a search of many sites, shapes and spins in our DFT code, in which this charge is stable for some Fermi levels. That leaves out states whose carrier spreads into the host's bands. Such a search misses a lower form in about 4% of cases. r²SCAN relaxed that start, and moved the light atom (Be#1) by ±0.02 Å along three axes. The other force constants began as the perfect supercell's in r²SCAN, with guessed springs for new bonds. Those that a local mode needs were then calculated, by further moves along it, until at least 95% of it lay along calculated moves. That analysis is by our own code. To compare methods, r²SCAN, the screened hybrid HSE06 and the GGAs PBEsol and RPBE were each set to relax the defect in a cell of 64 sites with one k-point, and to move one light atom there along its stiffest axis. All keep that one lattice. Each method's own would change its values. There is no dispersion term, spin–orbit coupling, temperature or zero-point expansion of the lattice.", "lab_check": "For modes of heavier atoms, r²SCAN passed a check against 45 measured lines in semiconductors, with none in an oxide. It found no mode for one. Its harmonic values of the rest were 2.0% off on average and 9% at worst, and its changes between defects in one host were 8% off, with the right sign in 269 of the 270 that were over 3%. HSE06 was about 2% off, and PBEsol and RPBE 3 to 4% too low. Over both H and heavier atoms, 45 isotope shifts were 4.6% off. Most of the measured lines were read in abstracts, reviews and tables, and no mode in a gap of the host's bands was among them.", "known_error": "In four defects in silicon, a 2×2×2 k-mesh changed the local modes in this cell by at most 1.3%. But it changed the two of H beside Pt by 6% and 25%, and H beside Ag didn't converge on it, so a defect with a deep level and a soft bond can be much further off. Harder PAW files at 950 eV changed 115 defects' modes by 0.5% on average and 7% at most. Moving every atom changed three defects' by at most 0.2%. A mode near a band's edge can count as local in one cell and not in another, and one can be missed if it's weakly localised, above all in a gap, or if it lies mostly on a displaced neighbour. Under 1,000 cm⁻¹ HSE06's values, which come from its forces, are now and then rough. ", "definitions": "A local mode here lies outside the perfect crystal's phonon bands (over 1% above their top, or in a gap and 2.5% clear of them), and has at least 30% of its kinetic energy on the light atoms and their neighbours. The defect's other atoms may have modes of their own, which are given apart, and only where they were calculated and lie over 2% above the bands. The point group is that of the atoms within about 3 Å of the defect, to 0.05 Å. Modes that it makes degenerate are given as one, at their mean, since the cell's shape and its k-points can split them, and can lower the point group too. Wavenumbers are harmonic unless they're called anharmonic, and are for each element's commonest isotope. Whether a mode shows in infrared absorption or Raman scattering isn't calculated. A light atom's force constants and own wavenumbers are with every other atom held, along its three principal axes, and aren't lines of a spectrum. Its quartiles are those of the wavenumbers among which its kinetic energy along that axis is shared once all atoms move. Inside the host's bands these are rough, since they rest mostly on the perfect crystal's force constants, and are no sharp lines. A small v is a vacancy.", "structure_in_r²SCAN": {"shape": "One Be lies between the sites, with 10 Si at 2.40 to 2.74 Å.", "point_group": "Td", "atoms_Å": {"Be#1": "0.000 0.000 0.000", "Si#2": "-1.387 -1.384 -1.387", "Si#3": "1.387 -1.385 1.388", "Si#4": "-1.388 1.390 1.387", "Si#5": "1.389 1.393 -1.390", "Si#6": "-0.001 -2.737 0.002", "Si#7": "0.001 0.004 -2.739", "Si#8": "2.739 0.002 -0.002", "Si#9": "-0.003 0.001 2.740", "Si#10": "-2.740 0.002 0.001", "Si#11": "-0.001 2.743 -0.002"}, "largest_force_left_eV/Å": 0.004}, "electrons_in_r²SCAN": {"net_spin_μB": 0, "least_gap_within_one_spin_at_the_k_point_eV": 0.58, "energies_of_other_net_spins_above_it_unrelaxed_with_64_sites_and_one_k_point_eV": {"2 μB": 0.77}}, "top_of_the_host's_phonon_bands_in_r²SCAN": "519 cm⁻¹, from the force constants of a perfect cell of 216 sites.", "local_modes": "In r²SCAN none was found about Be#1, whose motion is shared among the host's own modes, or only weakly localised.", "light_atoms_in_r²SCAN": [{"atom": "Be#1", "neighbours_Å": {"Si#2": 2.401, "Si#3": 2.402, "Si#4": 2.405, "Si#5": 2.408, "Si#6": 2.737, "Si#8": 2.739, "Si#7": 2.739, "Si#9": 2.74, "Si#10": 2.74, "Si#11": 2.743}, "principal_axes": [{"axis": "-0.71 -0.23 -0.67", "force_constant_eV/Å²": 1.85, "own_wavenumber_cm⁻¹": 236, "quartiles_cm⁻¹": [130, 220, 240]}, {"axis": "0.10 -0.97 0.22", "force_constant_eV/Å²": 1.82, "own_wavenumber_cm⁻¹": 234, "quartiles_cm⁻¹": [130, 200, 240]}, {"axis": "-0.70 0.09 0.71", "force_constant_eV/Å²": 1.8, "own_wavenumber_cm⁻¹": 233, "quartiles_cm⁻¹": [130, 200, 240]}]}], "own_wavenumber_of_Be#1_along_its_stiffest_axis": {"by_method_with_64_sites_and_one_k_point_cm⁻¹": {"r²SCAN": 238, "HSE06": 228, "PBEsol": 246, "RPBE": 250}, "methods'_range_as_%_of_their_mean": 9.4}, "bonds_by_method_with_64_sites_and_one_k_point_Å": {"mean from Be#1 to Si#2, Si#3, Si#4 and Si#5": {"r²SCAN": 2.404, "HSE06": 2.407, "PBEsol": 2.41, "RPBE": 2.408}}, "host_crystal": {"primitive_cell_Å": ["0.0000 2.7221 -2.7221", "-2.7221 -2.7221 0.0000", "0.0000 2.7221 2.7221"], "supercell_matrices": {"216 sites": [[-3, -6, -3], [-3, 0, 3], [-3, 0, -3]], "64 sites": [[-2, -4, -2], [-2, 0, 2], [-2, 0, -2]]}}, "run_times": ["r²SCAN relaxation, force constants and local modes, in VASP, in the main cell (217 atoms): 2,455 s on 32 vCPUs (AMD EPYC).", "r²SCAN relaxation and displacements, in VASP, in the small cell (65 atoms): 329 s on 16 vCPUs (AMD EPYC).", "HSE06 relaxation and displacements, in VASP, in the small cell (65 atoms): 346 s on 16 vCPUs (AMD EPYC).", "PBEsol relaxation and displacements, in VASP, in the small cell (65 atoms): 123 s on 16 vCPUs (AMD EPYC).", "RPBE relaxation and displacements, in VASP, in the small cell (65 atoms): 70 s on 16 vCPUs (Intel Xeon).", "r²SCAN single point at another spin, in VASP, in the small cell (65 atoms): 36 s on 16 vCPUs (AMD EPYC)."]}